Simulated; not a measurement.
{"formula": "Ba3LaInS6", "space_group": "R-3c", "property": "effective masses", "method": {"name": "r²SCAN+rVV10 without spin–orbit coupling or phonons, as the bare bands' conductivity masses, averaged over each edge's carriers at 300 K", "program": "The DFT code and BoltzTraP2 26.3.1", "known_error": "In our tests against HSE06 with spin–orbit coupling, r²SCAN's mean masses were 8% off for the electrons of 12 semiconductors and 13% off for the holes of nine, which were mostly too light."}, "notes": ["A carrier's mass is the harmonic mean over directions.", "The distance to the next band is the least at one k-point, among the states within 0.1 eV of the edge.", "Coordinates of k are in the reciprocal axes of the conventional cell.", "The remaining notes are on the crystal's structure and ground state.", "The gap in r²SCAN+rVV10 is typically 20 to 30% too narrow, by our tests."], "structure": {"cell": {"a": 12.141, "c": 14.146}, "sites": [["Ba", "18e", 0.3788, 0, 0.25], ["La", "6a", 0, 0, 0.25], ["In", "6b", 0, 0, 0], ["S", "36f", 0.0274, 0.1869, 0.388]], "relaxed_in": "r²SCAN+rVV10", "starting_structure": "a guess, made by putting other elements into another crystal's structure, and relaxing or resizing it with learned potentials"}, "values": {"electron_mass_mₑ": 0.54, "electron_masses_by_direction_mₑ": {"in the ab plane": 0.61, "along c": 0.45}, "electron_density_of_states_mass_mₑ": 0.5, "effective_density_of_conduction_states_at_300_K_per_cm3": 8.9e+18, "conduction_bottom_at": "Γ", "distance_to_the_next_conduction_band_eV": 0.19, "hole_mass_mₑ": 2.1, "hole_masses_by_direction_mₑ": {"in the ab plane": 1.9, "along c": 2.9}, "hole_density_of_states_mass_mₑ": 5.7, "effective_density_of_valence_states_at_300_K_per_cm3": 3.4e+20, "valence_top_at": "zone-boundary point k = (0.5, 0.5, 0)", "distance_to_the_next_valence_band_eV": 0.0}, "ground_state": {"method": "r²SCAN+rVV10", "program": "dft", "energy_above_hull_meV_per_atom": 0, "magnetic_order": "none"}, "run_times": {"this_property": ["r²SCAN+rVV10 single point with band energies, 6 runs (22 atoms, 3×3×3 k-mesh): from 12 s (bands at 16 k-points) to 53 s (bands at 320 k-points) on 16 vCPUs (AMD EPYC), summing to 4.2 min.", "BoltzTraP2, band interpolation and Boltzmann transport (22 atoms, 13 bands, 501 irreducible k-points): 8 s on 4 vCPUs (AMD EPYC).", "Together these used 67 vCPU-minutes."]}}